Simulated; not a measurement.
{"material": "F-43m SiC(110) on P4₂/mnm MgF₂(110)", "family": "junctions of semiconductors and insulators", "design": {"substrate": "MgF2", "film": "SiC", "fit": 1}, "method": "One abrupt interface between two stoichiometric slabs in vacuum, at 0 K, with the film strained to the substrate. Indices are on the axes of each space group's standard setting. Each crystal was relaxed beforehand in r²SCAN+rVV10 in VASP. The learned potential PET-MAD ranked its faces and endings, and with D3 chose the arrangement, and but for magnetic metals and some other magnets set the film's thinning and inner displacements and each slab's far face, which DFT holds as they are. r²SCAN+rVV10 in our DFT code (PAW, 480 eV, dipole correction) relaxed up to 6 Å on each side of the interface, and the same atoms of each slab alone, for up to three pairs of endings. The values are those of the pair with the highest work of separation less the cost of its two cuts, which is the potential's less what the bare slabs gain in DFT. Band edges are those of the unstrained bulk crystals in HSE06, plus any spin–orbit shift from r²SCAN in VASP, lined up by the atoms' potentials in each slab's middle, and followed to the interface along any field there.", "check_against_measurements": {"summary": "The valence offsets were compared with published measurements on 103 pairs, whatever face was measured, and the conduction offsets on 40, many of them derived from measured gaps. They were 0.91 and 0.93 eV off (root mean square). Half of the valence offsets were within 0.38 eV, but 19 missed by over 1 eV, and the worst by 3.9 eV. Sorted afterwards, those with a face that is said to be made neutral by a partly filled plane, or with a warning of a field, did no better than predicting no change, and those with a gap of over 6 eV were about 1.2 eV off. The work and the dipole are unchecked. About a fifth of the library was added after this comparison: most of its magnets, ordered alloys and semimetals, every crystal of over 24 atoms, and those with Pr, Nd or a noble gas.", "properties": {"valence offset": {"bar": "missed, with a mean error in a change of 0.92 eV, against a bar of 0.35 and 1.76 for predicting no change", "least_change_taken_as_resolved": "0.95 eV"}, "conduction offset": {"bar": "missed, with a mean error in a change of 0.70 eV, against a bar of 0.35 and 1.42 for predicting no change", "least_change_taken_as_resolved": "0.95 eV"}}}, "known_limit": "Our DFT code often warns that a k-mesh, which is shifted off Γ, lacks the crystal's symmetry. For 107 bulk crystals with that warning, the HSE06 gaps were within 0.1 eV of VASP's. Its effect on the slabs is untested.", "warnings": ["Nothing tests how far the two crystals would react in time, or whether this interface could be grown. Other faces, endings or oxygen contents can give very different values."], "caution": "Some of these results are doubtful; see the notes after them.", "substrate": {"formula": "MgF2", "space_group": "P4_2/mnm", "lattice_lengths_A": [4.586, 4.586, 3.027], "face": "(110)", "cells_in_the_ending": 1, "outer_planes_before_relaxing": "F, Mg₂F₂ at 1.3 Å, F at 2.6 Å", "on_the_relaxed_bare_face": "each element's outermost atom lies at a depth of 0.0 Å for F and 1.1 Å for Mg", "hse06_gap_eV": 9.63, "r2scan_rvv10_gap_without_spin_orbit_coupling_eV": 8.14, "spin_orbit_coupling_included": false, "bare_ionisation_energy_eV": 11.37, "bare_electron_affinity_eV": 1.74}, "film": {"formula": "SiC", "space_group": "F-43m", "lattice_lengths_A": [4.35, 4.35, 4.35], "face": "(110)", "cells_in_the_ending": 1, "outer_planes_before_relaxing": "SiC, SiC at 1.5 Å", "on_the_relaxed_bare_face": "each element's outermost atom lies at a depth of 0.0 Å for C and 0.2 Å for Si", "note": "The lattice lengths are the unstrained crystal's, and the bare levels the strained film's.", "hse06_gap_eV": 2.22, "r2scan_rvv10_gap_without_spin_orbit_coupling_eV": 1.68, "spin_orbit_coupling_included": false, "bare_ionisation_energy_eV": 6.63, "bare_electron_affinity_eV": 4.41}, "fit": "3 cells of SiC(110) on 2 of MgF₂(110), with [1-10] along [001], in 39.3 Å² and 144 atoms; the film is strained by −0.6% and −1.6% in the plane and +0.4% along its normal", "values": {"valence_offset_eV": 5.64, "conduction_offset_eV": -1.77, "work_of_separation_J_per_m2": 1.15, "shortest_distance_across_A": 1.65, "interface_dipole_eV": 0.9, "alignment": "straddling (type I), with the lower conduction edge in SiC and the higher valence edge in SiC"}, "standard_errors": {}, "definitions": {"valence_offset_eV": "The film's valence edge less the substrate's.", "conduction_offset_eV": "The film's conduction edge less the substrate's.", "work_of_separation_J_per_m2": "The energy to part the interface into two relaxed slabs, with the film still strained.", "shortest_distance_across_A": "The shortest distance between an atom of the substrate and one of the film.", "interface_dipole_eV": "How far joining raises the film's levels against the substrate's, from where a common vacuum level puts them."}, "search": ["the learned potential PET-MAD, with D3's dispersion, relaxed 32 placings, and has a work of separation of 1.33 J/m² for this one", "MgF₂ ends, before relaxing and in one cell of its face, in F, Mg₂F₂ at 1.3 Å, F at 2.6 Å", "SiC ends, before relaxing and in one cell of its face, in SiC, SiC at 1.5 Å"], "other_endings": [], "bonding": "shortest distance across 1.65 Å (Si–F, the film's atom first); contacts within 1.17 times their covalent radii and 0.7 Å of both atoms' shortest: Si–F 5.1 per nm² at 1.65–1.83 Å, C–Mg 2.5 per nm² at 2.38 Å", "structure": {"cell_A": [[3.027, 0.0, 0.0], [0.0, 12.972, 0.0], [0.0, 0.0, 50.4]], "symbols": "F Mg Mg F F F F Mg Mg F F F F Mg Mg F F F F Mg Mg F F F F Mg Mg F F F F Mg Mg F F F F Mg Mg F F F F Mg Mg F F F F Mg Mg F F F F Mg Mg F F F F Mg Mg F F F F Mg Mg F F F Si C Si C Si C Si C Si C Si C Si C Si C Si C Si C Si C Si C Si C Si C Si C Si C Si C Si C Si C Si C Si C Si C Si C Si C Si C Si C Si C Si C Si C Si C Si C Si C Si C Si C Si C Si C", "substrate_atoms": 72, "positions_from_the_learned_potential_A": [[3.02, 0.01, 6.57], [0.0, 3.24, 7.98], [1.51, 0.0, 7.72], [1.52, 2.02, 7.77], [1.52, 4.47, 7.76], [3.02, 12.97, 9.13], [3.03, 3.25, 9.88], [0.0, 0.0, 11.1], [1.51, 3.24, 11.18], [1.51, 5.2, 11.14], [1.51, 1.29, 11.13], [0.0, 3.24, 12.43], [0.0, 0.0, 13.12], [0.0, 3.24, 14.39], [1.51, 0.0, 14.39], [1.51, 1.96, 14.39], [1.51, 4.52, 14.39], [0.0, 0.0, 15.67], [0.0, 3.24, 16.36], [0.0, 0.0, 17.64], [1.51, 3.24, 17.64], [1.51, 5.21, 17.64], [1.51, 1.28, 17.64], [0.0, 3.24, 18.92], [0.0, 0.0, 19.6], [3.03, 3.24, 20.86], [1.51, 12.97, 20.88], [1.51, 1.95, 20.94], [1.51, 4.51, 20.87], [3.03, 12.91, 22.19], [0.0, 3.29, 22.85], [3.02, 0.1, 24.13], [1.52, 3.31, 24.08], [1.52, 5.25, 24.03], [1.51, 1.34, 23.99], [0.01, 3.12, 25.44], [3.02, 6.49, 6.57], [0.0, 9.73, 7.98], [1.51, 6.49, 7.72], [1.52, 8.5, 7.77], [1.52, 10.96, 7.76], [3.02, 6.48, 9.13], [3.03, 9.73, 9.88], [0.0, 6.49, 11.1], [1.51, 9.73, 11.18], [1.51, 11.69, 11.14], [1.51, 7.77, 11.13], [0.0, 9.73, 12.43], [0.0, 6.49, 13.12], [0.0, 9.73, 14.39], [1.51, 6.49, 14.39], [1.51, 8.45, 14.39], [1.51, 11.01, 14.39], [0.0, 6.49, 15.67], [0.0, 9.73, 16.36], [0.0, 6.49, 17.64], [1.51, 9.73, 17.64], [1.51, 11.69, 17.64], [1.51, 7.77, 17.64], [0.0, 9.73, 18.92], [0.0, 6.49, 19.6], [3.03, 9.73, 20.94], [1.51, 6.48, 20.83], [1.51, 8.46, 20.99], [1.51, 11.0, 20.97], [0.0, 6.44, 22.07], [3.03, 9.91, 23.22], [0.0, 6.54, 23.96], [1.51, 9.74, 24.45], [1.51, 11.78, 24.42], [1.52, 7.85, 23.85], [0.0, 7.1, 25.77], [1.52, 6.2, 43.58], [0.01, 7.05, 43.83], [0.01, 8.14, 42.34], [1.52, 4.88, 42.3], [1.52, 5.98, 40.73], [0.01, 7.08, 40.76], [0.01, 8.14, 39.21], [1.52, 4.91, 39.2], [1.52, 5.98, 37.67], [0.01, 7.07, 37.67], [0.01, 8.14, 36.12], [1.52, 4.91, 36.12], [1.52, 5.98, 34.58], [0.01, 7.07, 34.58], [0.01, 8.14, 33.04], [1.52, 4.91, 33.04], [1.52, 5.99, 31.5], [0.01, 7.08, 31.51], [0.01, 8.15, 29.97], [1.52, 4.92, 29.98], [1.52, 6.0, 28.4], [0.01, 7.1, 28.45], [0.01, 8.23, 26.98], [1.52, 4.89, 26.98], [1.52, 1.88, 43.58], [0.01, 2.72, 43.83], [0.01, 3.82, 42.34], [1.52, 0.56, 42.3], [1.52, 1.66, 40.73], [0.01, 2.75, 40.76], [0.01, 3.82, 39.21], [1.52, 0.58, 39.2], [1.52, 1.66, 37.67], [0.01, 2.75, 37.67], [0.01, 3.82, 36.12], [1.52, 0.58, 36.12], [1.52, 1.66, 34.58], [0.01, 2.75, 34.58], [0.01, 3.82, 33.04], [1.52, 0.58, 33.04], [1.52, 1.66, 31.49], [0.01, 2.74, 31.5], [0.01, 3.83, 29.96], [1.52, 0.58, 29.94], [1.52, 1.68, 28.38], [0.01, 2.73, 28.4], [0.01, 4.02, 27.03], [1.52, 0.54, 26.87], [1.52, 10.53, 43.58], [0.01, 11.37, 43.83], [0.01, 12.47, 42.34], [1.52, 9.21, 42.3], [1.52, 10.31, 40.73], [0.01, 11.4, 40.76], [0.01, 12.47, 39.21], [1.52, 9.23, 39.2], [1.52, 10.31, 37.67], [0.01, 11.39, 37.67], [0.01, 12.47, 36.12], [1.52, 9.23, 36.12], [1.52, 10.31, 34.58], [0.01, 11.39, 34.58], [0.01, 12.47, 33.04], [1.52, 9.23, 33.04], [1.52, 10.3, 31.49], [0.01, 11.39, 31.5], [0.01, 12.46, 29.98], [1.52, 9.24, 29.93], [1.52, 10.27, 28.33], [0.01, 11.34, 28.42], [0.01, 12.68, 27.2], [1.52, 9.23, 26.75]], "relaxed_positions_A": [[3.02, 0.01, 6.57], [0.0, 3.24, 7.98], [1.51, 0.0, 7.72], [1.52, 2.02, 7.77], [1.52, 4.47, 7.76], [3.02, 12.97, 9.13], [3.03, 3.25, 9.88], [0.0, 0.0, 11.1], [1.51, 3.24, 11.18], [1.51, 5.2, 11.14], [1.51, 1.29, 11.13], [0.0, 3.24, 12.43], [0.0, 0.0, 13.12], [0.0, 3.24, 14.39], [1.51, 0.0, 14.39], [1.51, 1.96, 14.39], [1.51, 4.52, 14.39], [0.0, 0.0, 15.67], [0.0, 3.24, 16.36], [0.0, 0.0, 17.64], [1.51, 3.24, 17.64], [1.51, 5.21, 17.64], [1.51, 1.28, 17.64], [0.0, 3.24, 18.92], [0.0, 0.0, 19.6], [3.03, 3.25, 20.88], [1.51, 12.97, 20.9], [1.51, 1.95, 20.91], [1.51, 4.51, 20.84], [3.03, 12.92, 22.2], [0.0, 3.3, 22.85], [3.02, 0.12, 24.17], [1.52, 3.32, 24.1], [1.51, 5.26, 23.97], [1.51, 1.36, 23.96], [0.0, 3.1, 25.43], [3.02, 6.49, 6.57], [0.0, 9.73, 7.98], [1.51, 6.49, 7.72], [1.52, 8.5, 7.77], [1.52, 10.96, 7.76], [3.02, 6.48, 9.13], [3.03, 9.73, 9.88], [0.0, 6.49, 11.1], [1.51, 9.73, 11.18], [1.51, 11.69, 11.14], [1.51, 7.77, 11.13], [0.0, 9.73, 12.43], [0.0, 6.49, 13.12], [0.0, 9.73, 14.39], [1.51, 6.49, 14.39], [1.51, 8.45, 14.39], [1.51, 11.01, 14.39], [0.0, 6.49, 15.67], [0.0, 9.73, 16.36], [0.0, 6.49, 17.64], [1.51, 9.73, 17.64], [1.51, 11.69, 17.64], [1.51, 7.77, 17.64], [0.0, 9.73, 18.92], [0.0, 6.49, 19.6], [3.03, 9.74, 21.0], [1.51, 6.48, 20.84], [1.51, 8.47, 20.97], [1.51, 11.0, 20.96], [0.0, 6.44, 22.06], [3.03, 9.91, 23.18], [0.0, 6.54, 23.96], [1.51, 9.75, 24.45], [1.51, 11.78, 24.39], [1.51, 7.86, 23.82], [0.0, 7.15, 25.74], [1.52, 6.19, 43.6], [0.0, 7.04, 43.85], [0.01, 8.13, 42.36], [1.52, 4.88, 42.31], [1.52, 5.97, 40.74], [0.01, 7.07, 40.77], [0.01, 8.13, 39.23], [1.52, 4.9, 39.22], [1.52, 5.97, 37.68], [0.01, 7.06, 37.68], [0.01, 8.13, 36.14], [1.52, 4.9, 36.14], [1.52, 5.97, 34.6], [0.01, 7.06, 34.6], [0.01, 8.13, 33.05], [1.52, 4.9, 33.05], [1.52, 5.97, 31.51], [0.01, 7.06, 31.52], [0.01, 8.13, 29.98], [1.52, 4.91, 29.97], [1.52, 5.99, 28.39], [0.01, 7.09, 28.45], [0.01, 8.23, 26.99], [1.52, 4.89, 26.94], [1.52, 1.87, 43.6], [0.0, 2.71, 43.85], [0.01, 3.81, 42.36], [1.52, 0.55, 42.31], [1.52, 1.65, 40.74], [0.01, 2.74, 40.77], [0.01, 3.81, 39.23], [1.52, 0.57, 39.22], [1.52, 1.65, 37.68], [0.01, 2.74, 37.68], [0.01, 3.81, 36.14], [1.52, 0.58, 36.14], [1.52, 1.65, 34.6], [0.01, 2.74, 34.6], [0.01, 3.81, 33.05], [1.52, 0.58, 33.05], [1.52, 1.65, 31.51], [0.01, 2.74, 31.5], [0.01, 3.82, 29.96], [1.52, 0.57, 29.95], [1.52, 1.66, 28.38], [0.01, 2.72, 28.39], [0.01, 4.0, 27.02], [1.52, 0.51, 26.85], [1.52, 10.52, 43.6], [0.0, 11.36, 43.85], [0.01, 12.46, 42.36], [1.52, 9.2, 42.31], [1.52, 10.3, 40.74], [0.01, 11.39, 40.77], [0.01, 12.46, 39.23], [1.52, 9.22, 39.22], [1.52, 10.3, 37.68], [0.01, 11.39, 37.68], [0.01, 12.46, 36.14], [1.52, 9.22, 36.14], [1.52, 10.3, 34.6], [0.01, 11.39, 34.6], [0.01, 12.46, 33.05], [1.52, 9.22, 33.05], [1.52, 10.29, 31.5], [0.01, 11.38, 31.52], [0.01, 12.46, 30.0], [1.52, 9.22, 29.95], [1.52, 10.26, 28.36], [0.01, 11.33, 28.45], [0.01, 12.63, 27.21], [1.52, 9.24, 26.77]], "largest_force_eV_per_A": 0.024}, "notes_on_the_results": {"warnings": ["The joined cell has rearranged, moving an atom of F in MgF₂ by 2.6 Å, and another search could end elsewhere.", "The crystals have begun to react or mix, and the values include that. These atoms have lost at least half of their shortest bonds to their own crystal, and are bonded to the other: 1 F of MgF₂ (from Mg to Si)."]}, "run_times": ["structure search with the learned potential PET-MAD and D3 (144 atoms): 343 s on 16 vCPUs (AMD EPYC).", "r²SCAN+rVV10 potentials and edges of a bulk crystal in our DFT code, 2 runs (2 to 6 atoms): 3 to 6 s each on 16 vCPUs (AMD EPYC, Intel Xeon).", "HSE06 band edges of a bulk crystal in our DFT code, 2 runs (2 to 6 atoms): 5 to 8 s each on 16 vCPUs (Intel Xeon).", "r²SCAN+rVV10 relaxation of a slab in our DFT code, 3 runs (72 to 144 atoms): 59 to 375 s each on 16 vCPUs (AMD EPYC).", "r²SCAN+rVV10 single point of a slab in our DFT code, 3 runs (72 to 144 atoms): 29 to 156 s each on 16 vCPUs (AMD EPYC)."]}